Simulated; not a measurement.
{"series": "Core-level shifts of the host's atoms around a guest on a site of Ca in fluorite CaF₂", "what_changes": "the guest and the charge, and with them at times the shape or the kind of site", "about": "These values are gathered from the members' own records, and the series may have further members that aren't given here. A pair of members is compared in the methods that have both. The methods disagree on it if two put it in opposite orders, each by more than any stated margin, and it's otherwise too close to tell if one is within that margin. Signs are counted likewise. A percentage is null where the mean size is within the margin. Agreement between methods doesn't show that they're right.", "quantities": [{"quantity": "the F 1s shift of any F that is bonded to H, or else of the defect's own F, or else of the one whose bonds it changes most, or if our count of bonds finds none, of the one within 5.5 Å that has the largest initial-state shift, against its own site in the perfect crystal (or, if it's on none, the mean of the sites), in eV", "methods_and_checks": ["Each is a ΔSCF shift in VASP, with a whole core hole, on r²SCAN's structure in a cell of 120 sites, and is positive for a higher binding energy. A small v is a vacancy. This method missed its lab check: r²SCAN's shifts of hosts' atoms were a mean 56% off those measured for the same bonds at surfaces, at interfaces and in films, mostly too large at charged defects and too small at neutral ones, and its shifts of guests were 89% off. That of Si–H in silicon had the wrong sign, and no metal's line was checked."], "members": [{"member": "La_Ca(+1)", "note": "The F is on or near a site of its own, 2.4 Å from the nearest part of the defect, and has 1 La at 2.39 Å and 3 Ca at 2.40 Å.", "r²SCAN": 0.99, "HSE06": 1.01, "PBEsol": 0.95}, {"member": "Na_Ca(-1)", "note": "The F is on or near a site of its own, 2.4 Å from the nearest part of the defect, and has 3 Ca at 2.30 Å and 1 Na at 2.43 Å.", "r²SCAN": -0.9, "HSE06": -0.92, "PBEsol": -0.86}, {"member": "Y_Ca(+1)", "note": "The F is on or near a site of its own, 2.3 Å from the nearest part of the defect, and has 1 Y at 2.28 Å and 3 Ca at 2.41 to 2.42 Å.", "r²SCAN": 0.99, "HSE06": 1.0, "PBEsol": 0.94}], "agreement": {"margin": 0.1, "all methods": {"on_each_member's_sign": {"agree": 3, "disagree": 0}, "on_each_pair's_order": {"agree": 2, "disagree": 0, "too_close_to_tell": 1}}, "HSE06 against r²SCAN": {"on_each_member's_sign": {"agree": 3, "disagree": 0}, "on_each_pair's_order": {"agree": 2, "disagree": 0, "too_close_to_tell": 1}, "mean_difference": 0.00333, "mean_absolute_difference_as_percent_of_the_mean_size": 1.7, "mean_absolute_difference_in_changes_between_members_as_percent_of_their_mean_size": 2.1}, "PBEsol against r²SCAN": {"on_each_member's_sign": {"agree": 3, "disagree": 0}, "on_each_pair's_order": {"agree": 2, "disagree": 0, "too_close_to_tell": 1}, "mean_difference": -0.0167, "mean_absolute_difference_as_percent_of_the_mean_size": 4.5, "mean_absolute_difference_in_changes_between_members_as_percent_of_their_mean_size": 4.8}}}, {"quantity": "the Ca 2p shift of the defect's own Ca, or else of the one whose bonds it changes most, or if our count of bonds finds none, of the one within 5.5 Å that has the largest initial-state shift, against its own site in the perfect crystal (or, if it's on none, the mean of the sites), in eV", "methods_and_checks": ["Each is a ΔSCF shift in VASP, with a whole core hole, on r²SCAN's structure in a cell of 120 sites, and is positive for a higher binding energy. A small v is a vacancy. This method missed its lab check: r²SCAN's shifts of hosts' atoms were a mean 56% off those measured for the same bonds at surfaces, at interfaces and in films, mostly too large at charged defects and too small at neutral ones, and its shifts of guests were 89% off. That of Si–H in silicon had the wrong sign, and no metal's line was checked."], "members": [{"member": "La_Ca(+1)", "note": "The Ca is on or near a site of its own, 3.9 Å from the nearest part of the defect, and has 8 F at 2.31 to 2.40 Å. It was chosen for its initial-state shift.", "r²SCAN": 0.53, "HSE06": 0.53, "PBEsol": 0.52}, {"member": "Na_Ca(-1)", "note": "The Ca is on or near a site of its own, 3.8 Å from the nearest part of the defect, and has 8 F at 2.30 to 2.38 Å. It was chosen for its initial-state shift.", "r²SCAN": -0.55, "HSE06": -0.55, "PBEsol": -0.54}, {"member": "Y_Ca(+1)", "note": "The Ca is on or near a site of its own, 3.9 Å from the nearest part of the defect, and has 8 F at 2.33 to 2.42 Å. It was chosen for its initial-state shift.", "r²SCAN": 0.53, "HSE06": 0.53, "PBEsol": 0.51}], "agreement": {"margin": 0.1, "all methods": {"on_each_member's_sign": {"agree": 3, "disagree": 0}, "on_each_pair's_order": {"agree": 2, "disagree": 0, "too_close_to_tell": 1}}, "HSE06 against r²SCAN": {"on_each_member's_sign": {"agree": 3, "disagree": 0}, "on_each_pair's_order": {"agree": 2, "disagree": 0, "too_close_to_tell": 1}, "mean_difference": 0.0, "mean_absolute_difference_as_percent_of_the_mean_size": 0.0, "mean_absolute_difference_in_changes_between_members_as_percent_of_their_mean_size": 0.0}, "PBEsol against r²SCAN": {"on_each_member's_sign": {"agree": 3, "disagree": 0}, "on_each_pair's_order": {"agree": 2, "disagree": 0, "too_close_to_tell": 1}, "mean_difference": -0.00667, "mean_absolute_difference_as_percent_of_the_mean_size": 2.5, "mean_absolute_difference_in_changes_between_members_as_percent_of_their_mean_size": 2.8}}}]}